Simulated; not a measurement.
{"material": "Pm-3m RuAl(110) on Ia-3d Y₃Al₅O₁₂(110)", "family": "metals on semiconductors and insulators", "design": {"substrate": "Y3Al5O12", "film": "RuAl", "fit": 1}, "method": "One abrupt interface between two stoichiometric slabs in vacuum, at 0 K, with the film strained to the substrate. Indices are on the axes of each space group's standard setting. Each crystal was relaxed beforehand in r²SCAN+rVV10 in VASP. The learned potential PET-MAD ranked its faces and endings, and with D3 chose the arrangement, and but for magnetic metals and some other magnets set the film's thinning and inner displacements and each slab's far face, which DFT holds as they are. r²SCAN+rVV10 in our DFT code (PAW, 480 eV, dipole correction) relaxed up to 6 Å on each side of the interface, and the same atoms of each slab alone, for up to three pairs of endings. The values are those of the pair with the highest work of separation less the cost of its two cuts, which is the potential's less what the bare slabs gain in DFT. That pair's bare substrate is then looked up in a table, made once beforehand, of the slabs that this library's calculations relaxed for the same cut of that face. The lowest in the same cell and on the same k-mesh is taken, unless one on another mesh, or in a smaller cell that tiles this one, is clearly lower. Any with more paired anions is passed over. The table's slab is run as it stands, in this cell and on this k-mesh, and here it's 0.26 J/m² lower than the search's own. So the work of separation, the substrate's bare levels and the dipole are that slab's. The bare film is the search's own, and may not be its lowest. The field that carries the joined cell's band edges to the interface is still fitted with the search's own slab. Band edges are those of the unstrained bulk crystals in HSE06, plus any spin–orbit shift, lined up by the atoms' potentials in each slab's middle, and followed to the interface along any field there. The spin–orbit shifts of Y₃Al₅O₁₂ are from r²SCAN in VASP.", "check_against_measurements": {"summary": "The barriers were compared with published measurements on 249 pairs, whatever face was measured and with a pair's two barriers related by its measured gap, and were 0.45 eV off for electrons and 0.53 for holes (root mean square), with the largest misses on wide gaps. Their differences between two substrates under one metal beat predicting none, though for electrons only narrowly without the gaps of over 5 eV, but those between two metals on one substrate didn't: they were 0.44 eV off against 0.38, though 70% of those measured at 0.2 eV or more had the right sign. The works were compared with those of 62 pairs, mostly from liquid drops on ceramics or glass and then raised by 28% (the median by which the solid metals' calculated surface energies exceed their liquids' measured surface tensions), and were 0.76 J/m² too high on average, most of all on nitrides, SiC and diamond, and their differences were worse than predicting none (1.04 against 0.54 J/m²). The dipole is unchecked. Where two metals' barriers were calculated to differ by 0.65 eV or more, the measured difference was typically a third of that, so a ranking of metals is the calculation's, and may not hold in real contacts. The 25 electron barriers that were calculated at 0.6 eV or less, with 1.5 eV or more for holes, were 0.5 eV too low on average. About a fifth of the library was added after this comparison: most of its magnets, ordered alloys and semimetals, every crystal of over 24 atoms, and those with Pr, Nd or a noble gas. Eleven electron barriers with those metals, seven of them Cr's, were then 0.77 eV off, or 0.43 without Cr on BN, which was 2.2 eV too low. Three more were stopped unfinished.", "properties": {"electron barrier": {"bar": "missed, with an error in a change of substrate of 0.63 eV, against a bar of 0.40 and 1.31 for predicting no change", "least_change_taken_as_resolved": "0.65 eV"}, "hole barrier": {"bar": "missed, with an error in a change of substrate of 0.80 eV, against a bar of 0.40 and 1.71 for predicting no change", "least_change_taken_as_resolved": "0.8 eV"}}, "failed": {"a barrier's change between two metals on one substrate": "an error of 0.44 eV, against a bar of 0.40 and 0.38 for predicting no change", "work of separation": "an error in a change of 1.04 J/m², against a bar of 0.45 and 0.54 for predicting no change"}}, "known_limit": "Against measurements of liquid metals on crystals with a gap, this method's works of separation did worse than predicting no change. They are those of ideal, clean faces, and can be many times the measured ones, above all on diamond, SiC and nitrides.", "warnings": ["Only those faces of Y₃Al₅O₁₂ that have small cells were tried, so it may have one of lower energy.", "Nothing tests how far the two crystals would react in time, or whether this interface could be grown. Other faces, endings or oxygen contents can give very different values."], "caution": "Some of these results are doubtful; see the notes after them.", "substrate": {"formula": "Y3Al5O12", "space_group": "Ia-3d", "lattice_lengths_A": [11.98, 11.98, 11.98], "face": "(110)", "cells_in_the_ending": 1, "outer_planes_before_relaxing": "O, YAl at 0.4 Å, O₃ at 1.0 Å, Y₂Al₂O₄ at 1.6 Å (the cut goes through a plane of O₄, and leaves it partly filled, with O)", "on_the_relaxed_bare_face": "each element's outermost atom lies at a depth of 0.0 Å for O, 0.6 Å for Y and 0.7 Å for Al", "hse06_gap_eV": 6.25, "r2scan_rvv10_gap_without_spin_orbit_coupling_eV": 5.06, "spin_orbit_coupling_included": true, "bare_ionisation_energy_eV": 7.45, "bare_electron_affinity_eV": 1.2}, "film": {"formula": "RuAl", "space_group": "Pm-3m", "lattice_lengths_A": [2.979, 2.979, 2.979], "face": "(110)", "cells_in_the_ending": 1, "outer_planes_before_relaxing": "RuAl, RuAl at 2.1 Å", "on_the_relaxed_bare_face": "each element's outermost atom lies at a depth of 0.0 Å for Ru and 0.0 Å for Al", "note": "The lattice lengths are the unstrained crystal's, and the bare levels the strained film's.", "bare_work_function_eV": 4.81}, "fit": "8 cells of RuAl(110) on 1 of Y₃Al₅O₁₂(110), with [1-1-1] along [1-1-1], in 101.5 Å² and 296 atoms; the film is strained by +0.5% and +0.5% in the plane and −0.2% along its normal", "values": {"electron_barrier_eV": 2.24, "hole_barrier_eV": 4.0, "work_of_separation_J_per_m2": 1.42, "shortest_distance_across_A": 1.91, "interface_dipole_eV": 1.37}, "standard_errors": {}, "definitions": {"electron_barrier_eV": "The substrate's conduction edge less the Fermi level.", "hole_barrier_eV": "The Fermi level less the substrate's valence edge.", "work_of_separation_J_per_m2": "The energy to part the interface into two relaxed slabs, with the film still strained.", "shortest_distance_across_A": "The shortest distance between an atom of the substrate and one of the film.", "interface_dipole_eV": "How far joining raises the film's levels against the substrate's, from where a common vacuum level puts them."}, "search": ["the learned potential PET-MAD, with D3's dispersion, relaxed 32 placings, and has a work of separation of 1.85 J/m² for this one, against its own bare slabs", "Y₃Al₅O₁₂ ends, before relaxing and in one cell of its face, in O, YAl at 0.4 Å, O₃ at 1.0 Å, Y₂Al₂O₄ at 1.6 Å (the cut goes through a plane of O₄, and leaves it partly filled, with O)", "RuAl ends, before relaxing and in one cell of its face, in RuAl, RuAl at 2.1 Å"], "other_endings": [], "bonding": "shortest distance across 1.91 Å (Al–O, the film's atom first); contacts within 1.17 times their covalent radii and 0.7 Å of both atoms' shortest: Al–O 3.0 per nm² at 1.91–1.95 Å, Ru–O 2.0 per nm² at 1.94–2.22 Å, Ru–Al 3.9 per nm² at 2.41–2.57 Å, Ru–Y 3.9 per nm² at 2.78–2.93 Å, Al–Y 3.9 per nm² at 3.08–3.50 Å", "structure": {"cell_A": [[10.375, 0.0, 0.0], [-3.458, 9.782, 0.0], [0.0, 0.0, 48.0]], "symbols": "O Y Al O O O Y Y Al Al O O O O O O O O Al Al Al Al O O O O O O O O Y Y Al Al O O O O Y Y Al Al O O O O Y Y Al Al O O O O O O O O Al Al Al Al O O O O O O O O Y Y Al Al O O O O Y Y Al Al O O O O Y Y Al Al O O O O O O O O Al Al Al Al O O O O O O O O Y Y Al Al O O O O Y Y Al Al O O O O Y Y Al Al O O O O O O O O Al Al Al Al O O O O O O O O Y Y Al Al O O O O Y Y Al Al O O O O Y Y Al Al O O O O O O O O Al Al Al Al O O O O O O O O Y Y Al Al O O O Y Al O Ru Al Ru Al Ru Al Ru Al Ru Al Ru Al Ru Al Ru Al Ru Al Ru Al Ru Al Ru Al Ru Al Ru Al Ru Al Ru Al Ru Al Ru Al Ru Al Ru Al Ru Al Ru Al Ru Al Ru Al Ru Al Ru Al Ru Al Ru Al Ru Al Ru Al Ru Al Ru Al Ru Al Ru Al Ru Al Ru Al Ru Al Ru Al Ru Al Ru Al Ru Al Ru Al Ru Al Ru Al Ru Al Ru Al Ru Al Ru Al", "substrate_atoms": 200, "positions_from_the_learned_potential_A": [[2.89, 2.3, 7.42], [6.27, 4.74, 7.77], [4.39, 2.21, 8.18], [6.03, 1.92, 7.51], [2.37, 5.06, 8.19], [-0.4, 4.88, 8.13], [1.13, 3.18, 8.28], [0.95, 6.58, 8.61], [4.17, 7.96, 8.82], [7.53, 1.71, 8.5], [9.15, 1.07, 8.41], [2.61, 8.51, 8.52], [7.46, 6.0, 8.86], [4.8, 3.78, 8.94], [4.73, 6.34, 8.75], [7.62, 3.45, 8.95], [0.26, 8.62, 9.49], [1.24, 1.22, 9.5], [10.16, 0.24, 9.7], [-1.57, 4.86, 9.55], [3.47, 4.93, 9.62], [1.76, 9.61, 9.74], [6.73, 1.01, 9.97], [5.3, 8.72, 9.87], [2.34, 3.56, 10.31], [-0.52, 6.25, 10.37], [-0.54, 3.62, 10.5], [2.37, 6.26, 10.48], [-2.57, 8.49, 10.57], [4.19, 1.4, 9.97], [6.21, 6.73, 10.61], [6.19, 3.14, 10.77], [2.49, 1.82, 10.53], [-0.86, 7.96, 10.64], [4.67, 4.9, 11.18], [7.5, 4.93, 11.21], [2.14, 9.02, 11.43], [9.82, 0.8, 11.42], [0.88, 4.87, 11.72], [7.76, 0.02, 11.85], [2.6, 7.35, 11.83], [9.49, 2.49, 11.78], [4.29, 7.56, 12.23], [7.8, 2.3, 12.25], [-0.49, 8.42, 12.35], [2.28, 1.38, 12.26], [4.28, 0.58, 12.86], [-2.61, 9.16, 12.78], [7.79, 5.51, 12.83], [4.31, 4.3, 12.8], [5.27, 2.79, 12.83], [6.8, 6.98, 12.86], [0.14, 3.12, 13.06], [1.59, 6.66, 13.06], [-0.89, 5.78, 13.2], [2.62, 4.0, 13.2], [5.65, 9.19, 13.72], [6.45, 0.59, 13.72], [6.92, 2.45, 13.89], [1.73, 2.45, 13.89], [5.19, 7.34, 13.89], [-0.0, 7.34, 13.89], [4.72, 5.48, 14.06], [7.38, 4.3, 14.06], [0.89, 8.89, 14.58], [0.84, 0.89, 14.58], [3.32, 1.77, 14.72], [-1.59, 8.01, 14.72], [8.51, 2.06, 14.89], [3.6, 7.72, 14.89], [-0.86, 4.28, 14.95], [2.59, 5.5, 14.95], [2.59, 9.17, 14.95], [9.51, 0.61, 14.95], [0.47, 6.26, 15.41], [1.26, 3.52, 15.41], [6.08, 7.16, 15.58], [6.02, 2.62, 15.58], [2.59, -0.0, 16.01], [6.05, 4.89, 16.01], [7.78, 7.34, 16.01], [4.32, 2.45, 16.01], [8.18, 5.67, 16.44], [3.92, 4.11, 16.44], [9.21, 0.08, 16.6], [2.9, 9.7, 16.6], [4.32, 7.95, 17.07], [7.78, 1.83, 17.07], [0.86, 3.06, 17.07], [0.86, 6.72, 17.07], [2.57, 6.26, 17.13], [-0.84, 3.52, 17.13], [4.02, 1.28, 17.29], [-2.29, 8.51, 17.29], [1.17, 1.36, 17.44], [0.56, 8.42, 17.44], [7.05, 3.83, 17.96], [5.05, 5.95, 17.96], [3.46, 4.89, 18.13], [5.19, -0.0, 18.13], [0.0, 0.0, 18.13], [-1.73, 4.89, 18.13], [-0.14, 5.95, 18.29], [1.87, 3.83, 18.29], [5.75, 8.42, 18.81], [6.35, 1.36, 18.81], [2.9, 8.51, 18.96], [9.21, 1.28, 18.96], [4.35, 3.52, 19.13], [7.75, 6.26, 19.13], [2.59, 1.83, 19.18], [-0.86, 7.95, 19.18], [6.05, 6.72, 19.18], [6.05, 3.06, 19.18], [-2.29, 9.7, 19.65], [4.02, 0.08, 19.65], [-1.26, 4.11, 19.81], [2.99, 5.67, 19.81], [4.32, 9.78, 20.24], [0.86, 4.89, 20.24], [-0.86, 2.45, 20.24], [2.59, 7.34, 20.24], [0.84, 2.62, 20.67], [0.89, 7.16, 20.67], [6.45, 3.52, 20.84], [5.65, 6.26, 20.84], [7.78, 5.5, 21.3], [4.32, 4.28, 21.3], [4.32, 0.61, 21.3], [-2.59, 9.17, 21.3], [-1.59, 7.72, 21.36], [3.32, 2.06, 21.36], [3.6, 8.01, 21.53], [8.51, 1.77, 21.53], [6.02, 0.89, 21.67], [6.08, 8.89, 21.67], [2.2, 4.3, 22.19], [-0.47, 5.48, 22.19], [-0.0, 7.34, 22.36], [5.19, 7.34, 22.36], [1.73, 2.45, 22.36], [6.92, 2.45, 22.36], [1.26, 0.59, 22.53], [0.47, 9.19, 22.53], [7.82, 3.99, 23.06], [4.29, 5.78, 23.07], [6.78, 6.66, 23.19], [5.32, 3.13, 23.18], [1.6, 6.97, 23.42], [0.14, 2.81, 23.38], [2.6, 9.14, 23.4], [9.51, 0.62, 23.43], [-0.85, 4.27, 23.42], [2.58, 5.5, 23.46], [7.38, 1.37, 23.84], [4.69, 8.38, 23.89], [2.62, 2.28, 24.03], [-0.88, 7.53, 24.05], [6.04, 4.89, 24.48], [-0.89, 9.78, 24.41], [4.3, 2.47, 24.45], [-2.57, 7.31, 24.46], [4.66, 0.77, 24.8], [-2.97, 8.99, 24.88], [2.32, 5.0, 25.15], [-0.53, 4.85, 25.03], [0.98, 3.12, 25.58], [0.86, 6.66, 25.72], [4.33, 7.84, 25.52], [7.77, 1.92, 25.46], [9.42, 1.32, 25.62], [2.66, 8.43, 25.74], [7.47, 6.14, 25.74], [4.66, 3.59, 25.76], [4.62, 6.19, 25.99], [7.46, 3.58, 25.91], [0.19, 8.72, 26.52], [1.66, 1.03, 26.42], [-3.33, 9.74, 26.57], [-1.65, 4.89, 26.61], [3.39, 4.93, 26.8], [5.07, 0.07, 26.41], [6.63, 1.09, 26.55], [5.45, 8.6, 26.65], [2.51, 3.39, 27.26], [-0.72, 6.33, 27.23], [-0.44, 3.67, 27.22], [2.15, 6.04, 27.67], [-2.54, 8.42, 27.63], [4.39, 1.22, 27.66], [6.31, 6.68, 27.58], [5.87, 3.08, 27.59], [2.69, 1.72, 27.72], [-0.85, 7.98, 27.77], [4.64, 4.96, 28.27], [7.51, 4.86, 28.25], [9.96, 0.79, 28.17], [7.81, 0.04, 28.04], [-0.76, 2.49, 28.38], [7.82, 2.31, 28.63], [1.76, 9.73, 40.58], [-0.83, 9.73, 40.55], [3.49, 1.17, 38.49], [0.9, 8.51, 38.52], [1.76, 9.73, 36.43], [-0.83, 9.73, 36.41], [3.49, 1.16, 34.32], [0.88, 8.49, 34.35], [1.74, 9.67, 32.28], [-0.83, 9.73, 32.15], [3.49, 1.21, 30.0], [0.87, 8.5, 30.16], [-3.42, 9.73, 40.58], [4.36, 9.73, 40.55], [8.68, 1.17, 38.49], [6.08, 8.51, 38.52], [-3.43, 9.73, 36.43], [4.35, 9.73, 36.41], [8.68, 1.17, 34.36], [6.08, 8.5, 34.33], [-3.41, 9.75, 32.27], [4.35, 9.71, 32.31], [8.74, 1.19, 30.37], [6.06, 8.48, 30.36], [0.04, 7.29, 40.58], [-2.56, 7.29, 40.55], [-1.7, 8.51, 38.49], [-0.83, 6.06, 38.52], [0.03, 7.28, 36.43], [-2.56, 7.28, 36.41], [-1.69, 8.51, 34.32], [-0.84, 6.06, 34.32], [0.03, 7.28, 32.21], [-2.55, 7.31, 32.24], [-1.69, 8.45, 30.03], [-0.81, 6.13, 30.12], [3.49, 4.84, 40.58], [0.9, 4.84, 40.55], [1.76, 6.06, 38.49], [2.63, 3.62, 38.52], [3.49, 4.84, 36.43], [0.9, 4.84, 36.41], [1.76, 6.07, 34.33], [2.63, 3.62, 34.31], [3.45, 4.87, 32.16], [0.93, 4.89, 32.28], [1.78, 6.06, 29.62], [2.64, 3.58, 30.09], [5.22, 7.29, 40.58], [2.63, 7.29, 40.55], [3.49, 8.51, 38.49], [4.36, 6.06, 38.52], [5.22, 7.28, 36.43], [2.63, 7.28, 36.41], [3.48, 8.5, 34.34], [4.34, 6.04, 34.34], [5.18, 7.24, 32.27], [2.59, 7.24, 32.21], [3.47, 8.44, 30.19], [4.32, 5.96, 29.93], [-1.69, 4.84, 40.58], [6.09, 4.84, 40.55], [6.95, 6.06, 38.49], [7.81, 3.62, 38.52], [-1.7, 4.84, 36.43], [6.08, 4.84, 36.41], [6.96, 6.06, 34.33], [7.82, 3.63, 34.33], [-1.67, 4.83, 32.18], [6.09, 4.84, 32.3], [6.89, 6.1, 30.28], [7.79, 3.77, 29.91], [1.76, 2.39, 40.58], [-0.83, 2.39, 40.55], [0.03, 3.62, 38.49], [0.9, 1.17, 38.52], [1.76, 2.39, 36.43], [-0.83, 2.39, 36.41], [0.04, 3.63, 34.34], [0.92, 1.18, 34.34], [1.79, 2.41, 32.22], [-0.79, 2.44, 32.31], [0.12, 3.76, 30.21], [0.96, 1.17, 30.18], [6.95, 2.39, 40.58], [4.36, 2.39, 40.55], [5.22, 3.62, 38.49], [6.08, 1.17, 38.52], [6.95, 2.39, 36.43], [4.35, 2.39, 36.41], [5.2, 3.62, 34.33], [6.09, 1.18, 34.33], [6.97, 2.42, 32.24], [4.34, 2.36, 32.24], [5.24, 3.61, 30.29], [6.05, 1.13, 30.38]], "relaxed_positions_A": [[2.89, 2.3, 7.42], [6.27, 4.74, 7.77], [4.39, 2.21, 8.18], [6.03, 1.92, 7.51], [2.37, 5.06, 8.19], [-0.4, 4.88, 8.13], [1.13, 3.18, 8.28], [0.95, 6.58, 8.61], [4.17, 7.96, 8.82], [7.53, 1.71, 8.5], [9.15, 1.07, 8.41], [2.61, 8.51, 8.52], [7.46, 6.0, 8.86], [4.8, 3.78, 8.94], [4.73, 6.34, 8.75], [7.62, 3.45, 8.95], [0.26, 8.62, 9.49], [1.24, 1.22, 9.5], [10.16, 0.24, 9.7], [-1.57, 4.86, 9.55], [3.47, 4.93, 9.62], [1.76, 9.61, 9.74], [6.73, 1.01, 9.97], [5.3, 8.72, 9.87], [2.34, 3.56, 10.31], [-0.52, 6.25, 10.37], [-0.54, 3.62, 10.5], [2.37, 6.26, 10.48], [-2.57, 8.49, 10.57], [4.19, 1.4, 9.97], [6.21, 6.73, 10.61], [6.19, 3.14, 10.77], [2.49, 1.82, 10.53], [-0.86, 7.96, 10.64], [4.67, 4.9, 11.18], [7.5, 4.93, 11.21], [2.14, 9.02, 11.43], [9.82, 0.8, 11.42], [0.88, 4.87, 11.72], [7.76, 0.02, 11.85], [2.6, 7.35, 11.83], [9.49, 2.49, 11.78], [4.29, 7.56, 12.23], [7.8, 2.3, 12.25], [-0.49, 8.42, 12.35], [2.28, 1.38, 12.26], [4.28, 0.58, 12.86], [-2.61, 9.16, 12.78], [7.79, 5.51, 12.83], [4.31, 4.3, 12.8], [5.27, 2.79, 12.83], [6.8, 6.98, 12.86], [0.14, 3.12, 13.06], [1.59, 6.66, 13.06], [-0.89, 5.78, 13.2], [2.62, 4.0, 13.2], [5.65, 9.19, 13.72], [6.45, 0.59, 13.72], [6.92, 2.45, 13.89], [1.73, 2.45, 13.89], [5.19, 7.34, 13.89], [0.0, 7.34, 13.89], [4.72, 5.48, 14.06], [7.38, 4.3, 14.06], [0.89, 8.89, 14.58], [0.84, 0.89, 14.58], [3.32, 1.77, 14.72], [-1.59, 8.01, 14.72], [8.51, 2.06, 14.89], [3.6, 7.72, 14.89], [-0.86, 4.28, 14.95], [2.59, 5.5, 14.95], [2.59, 9.17, 14.95], [9.51, 0.61, 14.95], [0.47, 6.26, 15.41], [1.26, 3.52, 15.41], [6.08, 7.16, 15.58], [6.02, 2.62, 15.58], [2.59, 0.0, 16.01], [6.05, 4.89, 16.01], [7.78, 7.34, 16.01], [4.32, 2.45, 16.01], [8.18, 5.67, 16.44], [3.92, 4.11, 16.44], [9.21, 0.08, 16.6], [2.9, 9.7, 16.6], [4.32, 7.95, 17.07], [7.78, 1.83, 17.07], [0.86, 3.06, 17.07], [0.86, 6.72, 17.07], [2.57, 6.26, 17.13], [-0.84, 3.52, 17.13], [4.02, 1.28, 17.29], [-2.29, 8.51, 17.29], [1.17, 1.36, 17.44], [0.56, 8.42, 17.44], [7.05, 3.83, 17.96], [5.05, 5.95, 17.96], [3.46, 4.89, 18.13], [5.19, 0.0, 18.13], [0.0, 0.0, 18.13], [-1.73, 4.89, 18.13], [-0.14, 5.95, 18.29], [1.87, 3.83, 18.29], [5.75, 8.42, 18.81], [6.35, 1.36, 18.81], [2.9, 8.51, 18.96], [9.21, 1.28, 18.96], [4.35, 3.52, 19.13], [7.75, 6.26, 19.13], [2.59, 1.83, 19.18], [-0.86, 7.95, 19.18], [6.05, 6.72, 19.18], [6.05, 3.06, 19.18], [-2.29, 9.7, 19.65], [4.02, 0.08, 19.65], [-1.26, 4.11, 19.81], [2.99, 5.67, 19.81], [4.32, 9.78, 20.24], [0.86, 4.89, 20.24], [-0.86, 2.45, 20.24], [2.59, 7.34, 20.24], [0.84, 2.62, 20.67], [0.89, 7.16, 20.67], [6.45, 3.52, 20.84], [5.65, 6.26, 20.84], [7.78, 5.5, 21.3], [4.32, 4.28, 21.3], [4.32, 0.61, 21.3], [-2.59, 9.17, 21.3], [-1.59, 7.72, 21.36], [3.32, 2.06, 21.36], [3.6, 8.01, 21.53], [8.51, 1.77, 21.53], [6.02, 0.89, 21.67], [6.08, 8.89, 21.67], [2.2, 4.3, 22.19], [-0.47, 5.48, 22.19], [0.0, 7.34, 22.36], [5.19, 7.34, 22.36], [1.73, 2.45, 22.36], [6.92, 2.45, 22.36], [1.26, 0.59, 22.53], [0.47, 9.19, 22.53], [7.82, 3.99, 23.06], [4.29, 5.78, 23.06], [6.78, 6.66, 23.19], [5.32, 3.13, 23.18], [1.6, 6.98, 23.41], [0.14, 2.8, 23.38], [2.59, 9.14, 23.41], [9.51, 0.62, 23.44], [-0.84, 4.27, 23.41], [2.58, 5.51, 23.45], [7.38, 1.38, 23.85], [4.69, 8.37, 23.89], [2.62, 2.28, 24.03], [-0.88, 7.53, 24.05], [6.05, 4.89, 24.48], [-0.9, 9.78, 24.42], [4.31, 2.48, 24.46], [-2.56, 7.32, 24.46], [4.67, 0.78, 24.8], [-2.97, 8.99, 24.89], [2.33, 5.01, 25.14], [-0.52, 4.86, 25.02], [0.98, 3.12, 25.58], [0.86, 6.67, 25.71], [4.33, 7.84, 25.53], [7.77, 1.91, 25.48], [9.42, 1.3, 25.63], [2.67, 8.43, 25.75], [7.48, 6.13, 25.73], [4.67, 3.6, 25.76], [4.64, 6.19, 26.0], [7.46, 3.58, 25.93], [0.18, 8.73, 26.52], [1.64, 1.03, 26.45], [-3.34, 9.75, 26.59], [-1.64, 4.88, 26.58], [3.42, 4.9, 26.76], [5.06, 0.08, 26.41], [6.63, 1.1, 26.57], [5.44, 8.6, 26.68], [2.53, 3.38, 27.22], [-0.72, 6.33, 27.2], [-0.46, 3.62, 27.17], [2.16, 6.02, 27.64], [-2.54, 8.42, 27.63], [4.38, 1.24, 27.66], [6.35, 6.68, 27.59], [5.87, 3.08, 27.63], [2.68, 1.73, 27.74], [-0.86, 7.97, 27.78], [4.65, 4.93, 28.29], [7.53, 4.89, 28.28], [9.92, 0.79, 28.21], [7.8, 0.03, 28.06], [-0.72, 2.51, 28.41], [7.84, 2.31, 28.69], [1.78, 9.74, 40.68], [-0.82, 9.74, 40.65], [3.5, 1.18, 38.59], [0.91, 8.52, 38.62], [1.78, 9.74, 36.53], [-0.82, 9.74, 36.51], [3.5, 1.15, 34.43], [0.89, 8.48, 34.44], [1.75, 9.68, 32.38], [-0.82, 9.74, 32.22], [3.52, 1.24, 30.08], [0.89, 8.5, 30.2], [-3.41, 9.74, 40.68], [4.37, 9.74, 40.65], [8.69, 1.18, 38.59], [6.1, 8.52, 38.62], [-3.41, 9.74, 36.53], [4.37, 9.74, 36.51], [8.68, 1.19, 34.42], [6.1, 8.52, 34.41], [-3.4, 9.79, 32.34], [4.36, 9.7, 32.38], [8.7, 1.21, 30.41], [6.08, 8.51, 30.45], [0.05, 7.3, 40.68], [-2.55, 7.3, 40.65], [-1.68, 8.52, 38.59], [-0.82, 6.07, 38.62], [0.05, 7.3, 36.53], [-2.55, 7.3, 36.51], [-1.68, 8.53, 34.41], [-0.82, 6.07, 34.38], [0.05, 7.3, 32.27], [-2.52, 7.33, 32.32], [-1.67, 8.48, 30.09], [-0.79, 6.15, 30.2], [3.51, 4.85, 40.68], [0.91, 4.85, 40.65], [1.78, 6.07, 38.59], [2.64, 3.63, 38.62], [3.5, 4.85, 36.53], [0.91, 4.85, 36.51], [1.78, 6.07, 34.44], [2.65, 3.64, 34.4], [3.5, 4.89, 32.22], [0.93, 4.89, 32.39], [1.81, 6.09, 29.55], [2.66, 3.59, 30.21], [5.24, 7.3, 40.68], [2.64, 7.3, 40.65], [3.5, 8.52, 38.59], [4.37, 6.07, 38.62], [5.23, 7.3, 36.53], [2.64, 7.3, 36.51], [3.5, 8.52, 34.44], [4.35, 6.06, 34.43], [5.21, 7.25, 32.36], [2.61, 7.25, 32.36], [3.49, 8.37, 30.28], [4.33, 5.87, 29.92], [-1.68, 4.85, 40.68], [6.1, 4.85, 40.65], [6.96, 6.07, 38.59], [7.83, 3.63, 38.62], [-1.68, 4.85, 36.53], [6.1, 4.85, 36.51], [6.99, 6.09, 34.45], [7.82, 3.63, 34.39], [-1.68, 4.85, 32.24], [6.12, 4.93, 32.45], [6.85, 6.12, 30.35], [7.91, 3.87, 29.86], [1.78, 2.41, 40.68], [-0.82, 2.41, 40.65], [0.05, 3.63, 38.59], [0.91, 1.18, 38.62], [1.78, 2.4, 36.53], [-0.82, 2.4, 36.51], [0.04, 3.63, 34.43], [0.91, 1.19, 34.44], [1.79, 2.41, 32.33], [-0.78, 2.45, 32.37], [0.14, 3.75, 30.29], [1.0, 1.21, 30.27], [6.97, 2.41, 40.68], [4.37, 2.41, 40.65], [5.23, 3.63, 38.59], [6.1, 1.18, 38.62], [6.96, 2.4, 36.53], [4.37, 2.4, 36.51], [5.22, 3.62, 34.41], [6.1, 1.21, 34.4], [6.92, 2.47, 32.16], [4.29, 2.33, 32.38], [5.36, 3.54, 30.48], [6.04, 0.96, 30.41]], "largest_force_eV_per_A": 0.041}, "notes_on_the_results": {"warnings": ["Y₃Al₅O₁₂'s bare levels, and so the dipole, are those of its partly filled plane, and may be far from a real surface's. So may the line-up, where the crystals hardly bond.", "Alone, the slab of Y₃Al₅O₁₂ has rearranged, moving an atom of O by 2.8 Å. Its bare levels are that slab's, and the work is measured against it.", "The method joins the film to the table's slab again only where under 0.5 J/m² of work is left, so this joined cell is the search's own, and may not be the lowest. A lower one would have a higher work, and could have another line-up and dipole.", "The comparison with measurements had each search's own bare slabs and joined cell, so it doesn't test a work that is found this way."]}, "run_times": ["structure search with the learned potential PET-MAD and D3 (296 atoms): 942 s on 16 vCPUs (AMD EPYC).", "r²SCAN+rVV10 potentials and edges of a bulk crystal in our DFT code (80 atoms): 13 s on 16 vCPUs (AMD EPYC).", "HSE06 band edges of a bulk crystal in our DFT code (80 atoms): 28 s on 60 vCPUs (AMD EPYC).", "r²SCAN+rVV10 relaxation of a slab in our DFT code, 3 runs (96 to 296 atoms): 80 to 1,238 s each on 16 vCPUs (AMD EPYC).", "r²SCAN+rVV10 single point of a slab in our DFT code (296 atoms): 449 s on 60 vCPUs (AMD EPYC).", "r²SCAN+rVV10 single point of a slab in our DFT code, 2 runs (96 to 200 atoms): 103 to 329 s each on 16 vCPUs (AMD EPYC).", "r²SCAN+rVV10 single point of the table's slab in our DFT code (200 atoms): 424 s on 16 vCPUs (Intel Xeon).", "HSE06 band edges of Y₃Al₅O₁₂, at listed points and over the zone, in our DFT code (80 atoms): 61 s on 16 vCPUs (AMD EPYC)."]}